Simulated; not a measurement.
{"material": "I4/mcm CoSn₂(110) on P-1 HfZrO₄(110) [baddeleyite (110)]", "family": "metals on semiconductors and insulators", "design": {"substrate": "HfZrO4", "film": "CoSn2", "fit": 1}, "method": "One abrupt interface between two stoichiometric slabs in vacuum, at 0 K, with the film strained to the substrate. Indices are on the axes of each space group's standard setting. Each crystal was relaxed beforehand in r²SCAN+rVV10 in VASP. The learned potential PET-MAD ranked its faces and endings, and with D3 chose the arrangement, and but for magnetic metals and some other magnets set the film's thinning and inner displacements and each slab's far face, which DFT holds as they are. r²SCAN+rVV10 in our DFT code (PAW, 480 eV, dipole correction) relaxed up to 6 Å on each side of the interface, and the same atoms of each slab alone, for up to three pairs of endings. The values are those of the pair with the highest work of separation less the cost of its two cuts, which is the potential's less what the bare slabs gain in DFT. Band edges are those of the unstrained bulk crystals in HSE06, plus any spin–orbit shift from r²SCAN in VASP, lined up by the atoms' potentials in each slab's middle, and followed to the interface along any field there.", "check_against_measurements": {"summary": "The barriers were compared with published measurements on 249 pairs, whatever face was measured and with a pair's two barriers related by its measured gap, and were 0.45 eV off for electrons and 0.53 for holes (root mean square), with the largest misses on wide gaps. Their differences between two substrates under one metal beat predicting none, though for electrons only narrowly without the gaps of over 5 eV, but those between two metals on one substrate didn't: they were 0.44 eV off against 0.38, though 70% of those measured at 0.2 eV or more had the right sign. The works were compared with those of 62 pairs, mostly from liquid drops on ceramics or glass and then raised by 28% (the median by which the solid metals' calculated surface energies exceed their liquids' measured surface tensions), and were 0.76 J/m² too high on average, most of all on nitrides, SiC and diamond, and their differences were worse than predicting none (1.04 against 0.54 J/m²). The dipole is unchecked. Where two metals' barriers were calculated to differ by 0.65 eV or more, the measured difference was typically a third of that, so a ranking of metals is the calculation's, and may not hold in real contacts. The 25 electron barriers that were calculated at 0.6 eV or less, with 1.5 eV or more for holes, were 0.5 eV too low on average. About a fifth of the library was added after this comparison: most of its magnets, ordered alloys and semimetals, every crystal of over 24 atoms, and those with Pr, Nd or a noble gas. Eleven electron barriers with those metals, seven of them Cr's, were then 0.77 eV off, or 0.43 without Cr on BN, which was 2.2 eV too low. Three more were stopped unfinished.", "properties": {"electron barrier": {"bar": "missed, with an error in a change of substrate of 0.63 eV, against a bar of 0.40 and 1.31 for predicting no change", "least_change_taken_as_resolved": "0.65 eV"}, "hole barrier": {"bar": "missed, with an error in a change of substrate of 0.80 eV, against a bar of 0.40 and 1.71 for predicting no change", "least_change_taken_as_resolved": "0.8 eV"}}, "failed": {"a barrier's change between two metals on one substrate": "an error of 0.44 eV, against a bar of 0.40 and 0.38 for predicting no change", "work of separation": "an error in a change of 1.04 J/m², against a bar of 0.45 and 0.54 for predicting no change"}}, "known_limit": "Against measurements of liquid metals on crystals with a gap, this method's works of separation did worse than predicting no change. They are those of ideal, clean faces, and can be many times the measured ones, above all on diamond, SiC and nitrides.", "warnings": ["HfZrO₄ is a small ordered cell, which stands for a crystal whose mixed atoms are usually disordered. Its gap and band edges may differ from a random one's by a few tenths of an eV.", "Nothing tests how far the two crystals would react in time, or whether this interface could be grown. Other faces, endings or oxygen contents can give very different values."], "caution": "Some of these results are doubtful; see the notes after them.", "substrate": {"formula": "HfZrO4", "space_group": "P-1", "lattice_lengths_A": [5.118, 5.194, 5.295], "face": "(110)", "cells_in_the_ending": 1, "outer_planes_before_relaxing": "ZrO₃, Hf at 0.5 Å, O at 0.8 Å, O at 1.5 Å", "on_the_relaxed_bare_face": "each element's outermost atom lies at a depth of 0.0 Å for O, 0.4 Å for Zr and 0.5 Å for Hf", "hse06_gap_eV": 5.37, "r2scan_rvv10_gap_without_spin_orbit_coupling_eV": 4.29, "spin_orbit_coupling_included": true, "bare_ionisation_energy_eV": 6.95, "bare_electron_affinity_eV": 1.58}, "film": {"formula": "CoSn2", "space_group": "I4/mcm", "lattice_lengths_A": [6.29, 6.29, 5.416], "face": "(110)", "cells_in_the_ending": 1, "outer_planes_before_relaxing": "Sn, Co₂ at 0.7 Å, Sn at 1.5 Å, Sn₂ at 3.0 Å", "on_the_relaxed_bare_face": "each element's outermost atom lies at a depth of 0.0 Å for Sn and 0.9 Å for Co", "note": "The lattice lengths are the unstrained crystal's, and the bare levels the strained film's.", "bare_work_function_eV": 4.41}, "fit": "3 cells of CoSn₂(110) on 2 of HfZrO₄(110), with [1-1-1] along [001], in 76.6 Å² and 174 atoms; the film is strained by +4.8% and +1.2% in the plane and −1.5% along its normal", "values": {"electron_barrier_eV": 1.71, "hole_barrier_eV": 3.66, "work_of_separation_J_per_m2": 0.97, "shortest_distance_across_A": 1.95, "interface_dipole_eV": 1.12}, "standard_errors": {}, "definitions": {"electron_barrier_eV": "The substrate's conduction edge less the Fermi level.", "hole_barrier_eV": "The Fermi level less the substrate's valence edge.", "work_of_separation_J_per_m2": "The energy to part the interface into two relaxed slabs, with the film still strained.", "shortest_distance_across_A": "The shortest distance between an atom of the substrate and one of the film.", "interface_dipole_eV": "How far joining raises the film's levels against the substrate's, from where a common vacuum level puts them."}, "search": ["the learned potential PET-MAD, with D3's dispersion, relaxed 32 placings of 3 pairs of endings, and has a work of separation of 1.03 J/m² for this one", "HfZrO₄ ends, before relaxing and in one cell of its face, in ZrO₃, Hf at 0.5 Å, O at 0.8 Å, O at 1.5 Å", "CoSn₂ ends, before relaxing and in one cell of its face, in Sn, Co₂ at 0.7 Å, Sn at 1.5 Å, Sn₂ at 3.0 Å", "HfZrO₄'s indices are on its ordered cell's axes, and its (110) is the (110) face of its parent baddeleyite"], "other_endings": ["in the same DFT with CoSn₂ ending in Sn, Sn at 1.5 Å, Co₂ at 2.2 Å, Sn at 3.0 Å (the cut goes through a plane of Sn₂, and leaves it partly filled, with Sn), which ranks 0.30 J/m² behind: electron barrier 1.61 eV, hole barrier 3.76 eV, dipole +1.33 eV and work of separation 0.67 J/m², with a bare work function of 4.53 eV for CoSn₂ and Sn–O nearest across (its joined cell's furthest atom, of Sn, moved 2.24 Å; less sure, for a rearranged joined cell, a rearranged bare slab and the start of a reaction or of mixing)", "in the same DFT with CoSn₂ ending in Sn₂, Sn at 1.5 Å, Co₂ at 2.2 Å, Sn at 3.0 Å, which ranks 0.30 J/m² behind: electron barrier 2.19 eV, hole barrier 3.18 eV, dipole +0.79 eV and work of separation 0.64 J/m², with a bare work function of 4.57 eV for CoSn₂ and Sn–O nearest across (its joined cell's furthest atom, of Sn, moved 0.98 Å)"], "bonding": "shortest distance across 1.95 Å (Co–O, the film's atom first); contacts within 1.17 times their covalent radii and 0.7 Å of both atoms' shortest: Co–O 3.9 per nm² at 1.95–2.07 Å, Sn–O 2.6 per nm² at 2.16–2.24 Å, Co–Zr 2.6 per nm² at 2.75–2.77 Å, Sn–Hf 2.6 per nm² at 3.00–3.54 Å", "structure": {"cell_A": [[5.295, 0.0, 0.0], [1.642, 14.473, 0.0], [0.0, 0.0, 43.2]], "symbols": "O O O Zr Hf O O Hf Zr O O O O O O Zr Hf O O Hf Zr O O O O O O Zr Hf O O Hf Zr O O O O O O Zr Hf O O Hf Zr O O O O O O Zr Hf O O Hf Zr O O O O O O Zr Hf O O Hf Zr O O O O O O Zr Hf O O Hf Zr O O O O O O Zr Hf O O Hf Zr O O O O O O Zr Hf O O Hf Zr O O O O O O Zr Hf O O Hf Zr O O O Sn Sn Sn Co Co Sn Sn Sn Sn Co Co Sn Sn Sn Sn Co Co Sn Sn Sn Sn Co Co Sn Sn Sn Sn Co Co Sn Sn Sn Sn Co Co Sn Sn Sn Sn Co Co Sn Sn Sn Sn Co Co Sn Sn Sn Sn Co Co Sn", "substrate_atoms": 120, "positions_from_the_learned_potential_A": [[2.57, 4.17, 6.69], [5.08, 4.26, 6.74], [2.28, 7.14, 6.82], [3.9, 2.58, 7.06], [3.81, 5.89, 7.2], [4.04, 0.48, 7.02], [0.28, 2.27, 8.18], [1.25, 4.07, 8.32], [0.43, 0.23, 8.46], [2.9, 2.7, 8.71], [5.28, 5.78, 8.78], [2.65, 5.69, 8.89], [1.61, 0.66, 10.25], [4.25, 0.75, 10.32], [1.25, 3.63, 10.4], [3.89, 6.22, 10.56], [2.96, 2.38, 10.75], [3.89, 4.19, 10.99], [5.63, 5.94, 11.72], [0.4, 0.52, 12.03], [5.63, 3.95, 12.21], [2.97, 6.56, 12.33], [4.4, 2.16, 12.43], [1.75, 2.22, 12.48], [1.61, 4.41, 13.88], [4.26, 4.47, 13.93], [0.39, 0.07, 14.03], [3.03, 2.68, 14.15], [2.96, 6.11, 14.34], [3.02, 0.68, 14.65], [4.8, 2.43, 15.34], [5.68, 4.24, 15.65], [4.79, 0.43, 15.84], [2.14, 3.04, 15.96], [4.38, 5.88, 16.05], [1.74, 5.94, 16.1], [0.78, 0.89, 17.51], [3.43, 0.95, 17.56], [5.67, 3.79, 17.65], [3.02, 6.4, 17.77], [2.13, 2.59, 17.96], [3.01, 4.4, 18.27], [4.78, 6.15, 18.98], [4.84, 0.74, 19.28], [4.77, 4.14, 19.43], [2.14, 6.77, 19.6], [3.54, 2.35, 19.72], [0.91, 2.43, 19.76], [0.77, 4.65, 21.07], [3.41, 4.63, 21.15], [4.84, 0.31, 21.32], [2.17, 2.92, 21.47], [2.12, 6.33, 21.62], [2.15, 0.92, 22.05], [3.97, 2.65, 22.72], [4.9, 4.54, 22.76], [3.9, 0.56, 23.14], [1.31, 3.46, 23.26], [3.57, 6.07, 23.19], [0.84, 6.19, 23.35], [3.39, 11.41, 6.69], [5.9, 11.5, 6.74], [3.1, 14.37, 6.82], [4.72, 9.81, 7.06], [4.63, 13.12, 7.2], [4.86, 7.72, 7.02], [1.1, 9.51, 8.18], [2.07, 11.31, 8.32], [1.25, 7.47, 8.46], [3.73, 9.94, 8.71], [6.1, 13.01, 8.78], [3.47, 12.92, 8.89], [2.43, 7.9, 10.25], [5.07, 7.99, 10.32], [2.07, 10.87, 10.4], [4.71, 13.46, 10.56], [3.78, 9.62, 10.75], [4.71, 11.42, 10.99], [6.45, 13.18, 11.72], [1.22, 7.76, 12.03], [6.45, 11.18, 12.21], [3.79, 13.79, 12.33], [5.22, 9.4, 12.43], [2.57, 9.46, 12.48], [2.43, 11.64, 13.88], [5.08, 11.7, 13.93], [1.21, 7.31, 14.03], [3.85, 9.92, 14.15], [3.78, 13.34, 14.34], [3.84, 7.92, 14.65], [5.62, 9.66, 15.34], [6.5, 11.48, 15.65], [5.61, 7.67, 15.84], [2.96, 10.28, 15.96], [5.2, 13.12, 16.05], [2.56, 13.18, 16.1], [1.6, 8.13, 17.51], [4.25, 8.19, 17.56], [6.49, 11.03, 17.65], [3.84, 13.64, 17.77], [2.95, 9.83, 17.96], [3.83, 11.64, 18.27], [5.61, 13.39, 18.98], [5.68, 7.96, 19.27], [5.59, 11.38, 19.42], [2.96, 14.03, 19.62], [4.37, 9.59, 19.69], [1.72, 9.68, 19.73], [1.58, 11.88, 21.11], [4.22, 11.88, 21.12], [5.7, 7.57, 21.29], [3.0, 10.13, 21.39], [2.89, 13.58, 21.61], [3.02, 8.14, 21.91], [4.67, 9.91, 22.7], [5.67, 11.66, 22.76], [4.74, 7.82, 23.08], [1.95, 10.36, 23.15], [4.32, 13.24, 23.15], [1.58, 13.36, 23.39], [3.51, 2.64, 36.51], [0.88, 4.33, 36.5], [1.04, 1.07, 35.12], [3.69, 1.07, 34.26], [2.2, 3.48, 34.25], [4.84, 3.48, 33.67], [5.07, 0.27, 32.15], [2.31, 1.87, 32.15], [4.84, 3.48, 30.69], [2.2, 3.48, 29.99], [3.69, 1.07, 29.98], [1.02, 1.14, 29.15], [3.58, 2.6, 27.98], [0.83, 4.37, 27.68], [0.85, 1.32, 26.01], [3.54, 0.89, 25.85], [1.05, 3.87, 25.15], [3.62, 3.25, 25.15], [2.84, 12.29, 36.51], [5.51, 13.98, 36.5], [5.67, 10.72, 35.12], [3.02, 10.72, 34.26], [1.53, 13.13, 34.25], [4.17, 13.13, 33.67], [4.4, 9.92, 32.15], [1.64, 11.52, 32.15], [4.17, 13.13, 30.69], [1.53, 13.13, 29.99], [3.02, 10.72, 29.98], [5.67, 10.72, 29.25], [2.88, 12.39, 27.98], [5.5, 13.9, 27.9], [5.68, 10.91, 26.26], [3.05, 10.93, 25.99], [6.67, 13.24, 25.49], [3.93, 13.22, 25.27], [5.83, 7.46, 36.51], [3.2, 9.16, 36.5], [3.35, 5.9, 35.12], [0.71, 5.9, 34.26], [4.51, 8.31, 34.25], [1.86, 8.31, 33.67], [2.09, 5.1, 32.15], [4.62, 6.7, 32.15], [1.86, 8.31, 30.69], [4.51, 8.31, 29.99], [0.7, 5.9, 29.98], [3.37, 5.88, 29.1], [5.91, 7.53, 27.75], [3.15, 9.14, 27.88], [3.35, 6.23, 25.82], [0.78, 6.57, 25.31], [4.51, 8.61, 25.71], [2.02, 8.91, 24.83]], "relaxed_positions_A": [[2.57, 4.17, 6.69], [5.08, 4.26, 6.74], [2.28, 7.14, 6.82], [3.9, 2.58, 7.06], [3.81, 5.89, 7.2], [4.04, 0.48, 7.02], [0.28, 2.27, 8.18], [1.25, 4.07, 8.32], [0.43, 0.23, 8.46], [2.9, 2.7, 8.71], [5.28, 5.78, 8.78], [2.65, 5.69, 8.89], [1.61, 0.66, 10.25], [4.25, 0.75, 10.32], [1.25, 3.63, 10.4], [3.89, 6.22, 10.56], [2.96, 2.38, 10.75], [3.89, 4.19, 10.99], [5.63, 5.94, 11.72], [0.4, 0.52, 12.03], [5.63, 3.95, 12.21], [2.97, 6.56, 12.33], [4.4, 2.16, 12.43], [1.75, 2.22, 12.48], [1.61, 4.41, 13.88], [4.26, 4.47, 13.93], [0.39, 0.07, 14.03], [3.03, 2.68, 14.15], [2.96, 6.11, 14.34], [3.02, 0.68, 14.65], [4.8, 2.43, 15.34], [5.68, 4.24, 15.65], [4.79, 0.43, 15.84], [2.14, 3.04, 15.96], [4.38, 5.88, 16.05], [1.74, 5.94, 16.1], [0.78, 0.89, 17.51], [3.43, 0.95, 17.56], [5.67, 3.79, 17.65], [3.02, 6.4, 17.77], [2.13, 2.59, 17.96], [3.01, 4.4, 18.27], [4.79, 6.14, 18.96], [4.85, 0.73, 19.29], [4.77, 4.14, 19.44], [2.15, 6.77, 19.59], [3.54, 2.35, 19.7], [0.9, 2.43, 19.76], [0.77, 4.65, 21.07], [3.42, 4.63, 21.14], [4.84, 0.31, 21.31], [2.17, 2.91, 21.48], [2.12, 6.33, 21.63], [2.14, 0.92, 22.05], [3.97, 2.65, 22.71], [4.89, 4.54, 22.77], [3.89, 0.57, 23.14], [1.32, 3.47, 23.25], [3.56, 6.07, 23.18], [0.83, 6.2, 23.34], [3.39, 11.41, 6.69], [5.9, 11.5, 6.74], [3.1, 14.37, 6.82], [4.72, 9.81, 7.06], [4.63, 13.12, 7.2], [4.86, 7.72, 7.02], [1.1, 9.51, 8.18], [2.07, 11.31, 8.32], [1.25, 7.47, 8.46], [3.73, 9.94, 8.71], [6.1, 13.01, 8.78], [3.47, 12.92, 8.89], [2.43, 7.9, 10.25], [5.07, 7.99, 10.32], [2.07, 10.87, 10.4], [4.71, 13.46, 10.56], [3.78, 9.62, 10.75], [4.71, 11.42, 10.99], [6.45, 13.18, 11.72], [1.22, 7.76, 12.03], [6.45, 11.18, 12.21], [3.79, 13.79, 12.33], [5.22, 9.4, 12.43], [2.57, 9.46, 12.48], [2.43, 11.64, 13.88], [5.08, 11.7, 13.93], [1.21, 7.31, 14.03], [3.85, 9.92, 14.15], [3.78, 13.34, 14.34], [3.84, 7.92, 14.65], [5.62, 9.66, 15.34], [6.5, 11.48, 15.65], [5.61, 7.67, 15.84], [2.96, 10.28, 15.96], [5.2, 13.12, 16.05], [2.56, 13.18, 16.1], [1.6, 8.13, 17.51], [4.25, 8.19, 17.56], [6.49, 11.03, 17.65], [3.84, 13.64, 17.77], [2.95, 9.83, 17.96], [3.83, 11.64, 18.27], [5.63, 13.39, 18.96], [5.68, 7.95, 19.28], [5.59, 11.38, 19.43], [2.98, 14.03, 19.62], [4.37, 9.59, 19.67], [1.72, 9.68, 19.73], [1.59, 11.88, 21.12], [4.24, 11.88, 21.13], [5.71, 7.58, 21.29], [3.0, 10.12, 21.4], [2.89, 13.57, 21.62], [3.02, 8.12, 21.88], [4.65, 9.91, 22.7], [5.67, 11.65, 22.77], [4.72, 7.81, 23.08], [1.92, 10.33, 23.12], [4.31, 13.23, 23.16], [1.59, 13.37, 23.38], [3.54, 2.64, 36.55], [0.91, 4.33, 36.54], [1.07, 1.07, 35.16], [3.72, 1.07, 34.3], [2.22, 3.48, 34.29], [4.87, 3.48, 33.71], [5.1, 0.27, 32.19], [2.33, 1.87, 32.19], [4.87, 3.48, 30.73], [2.22, 3.48, 30.03], [3.71, 1.07, 30.02], [1.04, 1.14, 29.19], [3.57, 2.6, 28.01], [0.83, 4.39, 27.67], [0.87, 1.33, 26.04], [3.56, 0.9, 25.85], [1.11, 3.83, 25.16], [3.68, 3.28, 25.2], [2.87, 12.29, 36.55], [5.53, 13.98, 36.54], [5.69, 10.72, 35.16], [3.05, 10.72, 34.3], [1.55, 13.13, 34.29], [4.2, 13.13, 33.71], [4.43, 9.92, 32.19], [1.66, 11.52, 32.19], [4.2, 13.13, 30.73], [1.55, 13.13, 30.03], [3.04, 10.72, 30.02], [5.69, 10.71, 29.27], [2.89, 12.34, 28.02], [5.57, 13.93, 27.91], [5.7, 10.91, 26.24], [3.08, 10.93, 26.01], [6.66, 13.24, 25.43], [3.93, 13.23, 25.29], [5.85, 7.46, 36.55], [3.22, 9.16, 36.54], [3.38, 5.9, 35.16], [0.73, 5.9, 34.3], [4.53, 8.31, 34.29], [1.88, 8.31, 33.71], [2.11, 5.09, 32.19], [4.64, 6.7, 32.19], [1.88, 8.31, 30.73], [4.53, 8.31, 30.03], [0.73, 5.89, 30.02], [3.39, 5.87, 29.16], [5.92, 7.53, 27.76], [3.18, 9.13, 27.91], [3.35, 6.27, 25.94], [0.78, 6.55, 25.31], [4.51, 8.62, 25.72], [2.03, 8.92, 24.86]], "largest_force_eV_per_A": 0.013}, "notes_on_the_results": {"warnings": ["The joined cell has rearranged, moving an atom of Co in CoSn₂ by 1.3 Å, and another search could end elsewhere."]}, "run_times": ["structure search with the learned potential PET-MAD and D3 (174 atoms): 332 s on 16 vCPUs (Intel Xeon).", "r²SCAN+rVV10 potentials and edges of a bulk crystal in our DFT code (12 atoms): 6 s on 16 vCPUs (AMD EPYC).", "HSE06 band edges of a bulk crystal in our DFT code (12 atoms): 9 s on 16 vCPUs (AMD EPYC).", "r²SCAN+rVV10 relaxation of a slab in our DFT code, 8 runs (54 to 174 atoms): 74 to 3,898 s each on 16 vCPUs (AMD EPYC, Intel Xeon).", "r²SCAN+rVV10 single point of a slab in our DFT code, 7 runs (54 to 174 atoms): 94 to 672 s each on 16 vCPUs (Intel Xeon)."]}